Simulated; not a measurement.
{"material": "I4/mcm Co₂B(211) on P6₃/mmc WS₂(0001)", "family": "metals on semiconductors and insulators", "design": {"substrate": "WS2", "film": "Co2B", "fit": 1}, "method": "One abrupt interface between two stoichiometric slabs in vacuum, at 0 K, with the film strained to the substrate. Indices are on the axes of each space group's standard setting. Each crystal was relaxed beforehand in r²SCAN+rVV10 in VASP. The learned potential PET-MAD ranked its faces and endings, and with D3 chose the arrangement, and but for magnetic metals and some other magnets set the film's thinning and inner displacements and each slab's far face, which DFT holds as they are. r²SCAN+rVV10 in our DFT code (PAW, 480 eV, dipole correction) relaxed up to 6 Å on each side of the interface, and the same atoms of each slab alone, for up to three pairs of endings. The values are those of the pair with the highest work of separation less the cost of its two cuts, which is the potential's less what the bare slabs gain in DFT. Band edges are those of the unstrained bulk crystals in HSE06, plus any spin–orbit shift from r²SCAN in VASP, lined up by the atoms' potentials in each slab's middle, and followed to the interface along any field there.", "check_against_measurements": {"summary": "The barriers were compared with published measurements on 249 pairs, whatever face was measured and with a pair's two barriers related by its measured gap, and were 0.45 eV off for electrons and 0.53 for holes (root mean square), with the largest misses on wide gaps. Their differences between two substrates under one metal beat predicting none, though for electrons only narrowly without the gaps of over 5 eV, but those between two metals on one substrate didn't: they were 0.44 eV off against 0.38, though 70% of those measured at 0.2 eV or more had the right sign. The works were compared with those of 62 pairs, mostly from liquid drops on ceramics or glass and then raised by 28% (the median by which the solid metals' calculated surface energies exceed their liquids' measured surface tensions), and were 0.76 J/m² too high on average, most of all on nitrides, SiC and diamond, and their differences were worse than predicting none (1.04 against 0.54 J/m²). The dipole is unchecked. Where two metals' barriers were calculated to differ by 0.65 eV or more, the measured difference was typically a third of that, so a ranking of metals is the calculation's, and may not hold in real contacts. The 25 electron barriers that were calculated at 0.6 eV or less, with 1.5 eV or more for holes, were 0.5 eV too low on average. About a fifth of the library was added after this comparison: most of its magnets, ordered alloys and semimetals, every crystal of over 24 atoms, and those with Pr, Nd or a noble gas. Eleven electron barriers with those metals, seven of them Cr's, were then 0.77 eV off, or 0.43 without Cr on BN, which was 2.2 eV too low. Three more were stopped unfinished.", "properties": {"electron barrier": {"bar": "missed, with an error in a change of substrate of 0.63 eV, against a bar of 0.40 and 1.31 for predicting no change", "least_change_taken_as_resolved": "0.65 eV"}, "hole barrier": {"bar": "missed, with an error in a change of substrate of 0.80 eV, against a bar of 0.40 and 1.71 for predicting no change", "least_change_taken_as_resolved": "0.8 eV"}}, "failed": {"a barrier's change between two metals on one substrate": "an error of 0.44 eV, against a bar of 0.40 and 0.38 for predicting no change", "work of separation": "an error in a change of 1.04 J/m², against a bar of 0.45 and 0.54 for predicting no change"}}, "known_limit": "Against measurements of liquid metals on crystals with a gap, this method's works of separation did worse than predicting no change. They are those of ideal, clean faces, and can be many times the measured ones, above all on diamond, SiC and nitrides.", "warnings": ["Nothing tests how far the two crystals would react in time, or whether this interface could be grown. Other faces, endings or oxygen contents can give very different values."], "substrate": {"formula": "WS2", "space_group": "P6_3/mmc", "lattice_lengths_A": [3.167, 3.167, 12.419], "face": "(0001)", "cells_in_the_ending": 1, "outer_planes_before_relaxing": "S, W at 1.6 Å", "on_the_relaxed_bare_face": "each element's outermost atom lies at a depth of 0.0 Å for S and 1.6 Å for W", "hse06_gap_eV": 1.5, "r2scan_rvv10_gap_without_spin_orbit_coupling_eV": 1.11, "spin_orbit_coupling_included": true, "bare_ionisation_energy_eV": 5.46, "bare_electron_affinity_eV": 3.95}, "film": {"formula": "Co2B", "space_group": "I4/mcm", "lattice_lengths_A": [4.914, 4.914, 4.244], "face": "(211)", "cells_in_the_ending": 1, "outer_planes_before_relaxing": "CoB, Co₂ at 0.5 Å, CoB at 0.9 Å, CoB at 2.0 Å", "on_the_relaxed_bare_face": "each element's outermost atom lies at a depth of 0.0 Å for B and 0.2 Å for Co", "note": "The lattice lengths are the unstrained crystal's, and the bare levels the strained film's.", "bare_work_function_eV": 4.98}, "fit": "2 cells of Co₂B(211) on 6 of WS₂(0001), with [01-1] along [11-20], in 52.1 Å² and 144 atoms; the film is strained by +4.3% and −4.9% in the plane and +0.3% along its normal", "values": {"electron_barrier_eV": 0.61, "hole_barrier_eV": 0.89, "work_of_separation_J_per_m2": 0.75, "shortest_distance_across_A": 2.17, "interface_dipole_eV": 0.42}, "standard_errors": {}, "definitions": {"electron_barrier_eV": "The substrate's conduction edge less the Fermi level.", "hole_barrier_eV": "The Fermi level less the substrate's valence edge.", "work_of_separation_J_per_m2": "The energy to part the interface into two relaxed slabs, with the film still strained.", "shortest_distance_across_A": "The shortest distance between an atom of the substrate and one of the film.", "interface_dipole_eV": "How far joining raises the film's levels against the substrate's, from where a common vacuum level puts them."}, "search": ["the learned potential PET-MAD, with D3's dispersion, relaxed 32 placings, and has a work of separation of 1.24 J/m² for this one", "WS₂ ends, before relaxing and in one cell of its face, in S, W at 1.6 Å", "Co₂B ends, before relaxing and in one cell of its face, in CoB, Co₂ at 0.5 Å, CoB at 0.9 Å, CoB at 2.0 Å", "the potential has no spin, and was given Ni in place of Co", "in the search, ferromagnetic Co₂B kept its bulk's structure throughout"], "other_endings": [], "bonding": "shortest distance across 2.17 Å (B–S, the film's atom first); contacts within 1.17 times their covalent radii and 0.7 Å of both atoms' shortest: B–S 1.9 per nm² at 2.17 Å, Co–S 7.7 per nm² at 2.21–2.67 Å", "structure": {"cell_A": [[-6.335, 0.0, 0.0], [1.584, -8.229, 0.0], [0.0, 0.0, 48.0]], "symbols": "S W S S W S S W S S W S S W S S W S S W S S W S S W S S W S S W S S W S S W S S W S S W S S W S S W S S W S S W S S W S S W S S W S S W S S W S B Co Co Co Co B B Co Co Co Co B B Co Co Co Co B B Co Co Co Co B B Co Co Co Co B B Co Co Co Co B B Co Co Co Co B B Co Co Co Co B B Co Co Co Co B B Co Co Co Co B B Co Co Co Co B B Co Co Co Co B", "substrate_atoms": 72, "positions_from_the_learned_potential_A": [[-1.58, -4.57, 6.82], [-3.17, -3.66, 8.39], [-1.58, -4.57, 9.95], [-3.17, -3.66, 13.0], [-1.58, -4.57, 14.56], [-3.17, -3.66, 16.12], [-1.58, -4.57, 19.21], [-3.17, -3.66, 20.77], [-1.58, -4.57, 22.33], [-3.17, -3.67, 25.41], [-1.57, -4.56, 26.98], [-3.17, -3.68, 28.54], [-3.17, -1.83, 6.82], [-4.75, -0.92, 8.39], [-3.17, -1.83, 9.95], [-4.75, -0.91, 13.0], [-3.17, -1.83, 14.56], [-4.75, -0.91, 16.12], [-3.17, -1.83, 19.21], [-4.75, -0.91, 20.77], [-3.17, -1.83, 22.33], [-4.74, -0.89, 25.4], [-3.17, -1.84, 26.95], [-4.7, -0.87, 28.55], [-4.75, -4.57, 6.82], [-0.0, -3.66, 8.39], [-4.75, -4.57, 9.95], [0.0, -3.66, 13.0], [-4.75, -4.57, 14.56], [0.0, -3.66, 16.12], [-4.75, -4.57, 19.21], [0.0, -3.66, 20.77], [-4.75, -4.57, 22.33], [0.0, -3.64, 25.4], [-4.77, -4.57, 26.98], [0.01, -3.59, 28.54], [0.0, -1.83, 6.82], [-1.58, -0.92, 8.39], [0.0, -1.83, 9.95], [-1.58, -0.91, 13.0], [0.0, -1.83, 14.56], [-1.58, -0.91, 16.12], [0.0, -1.83, 19.21], [-1.58, -0.91, 20.77], [0.0, -1.83, 22.33], [-1.58, -0.92, 25.38], [0.02, -1.8, 26.94], [-1.58, -0.94, 28.5], [0.0, -7.32, 6.82], [-1.58, -6.4, 8.39], [0.0, -7.31, 9.95], [-1.58, -6.4, 13.0], [0.0, -7.31, 14.56], [-1.58, -6.4, 16.12], [0.0, -7.31, 19.21], [-1.58, -6.4, 20.77], [0.0, -7.31, 22.33], [-1.6, -6.38, 25.4], [-0.03, -7.32, 26.95], [-1.57, -6.38, 28.57], [-3.17, -7.32, 6.82], [-4.75, -6.4, 8.39], [-3.17, -7.31, 9.95], [-4.75, -6.4, 13.0], [-3.17, -7.31, 14.56], [-4.75, -6.4, 16.12], [-3.17, -7.31, 19.21], [-4.75, -6.4, 20.77], [-3.17, -7.31, 22.33], [-4.76, -6.39, 25.4], [-3.17, -7.29, 26.97], [-4.81, -6.43, 28.52], [-3.41, -4.7, 41.18], [0.49, -7.21, 41.02], [-3.31, -6.79, 40.7], [-1.47, -5.42, 40.68], [-5.26, -5.0, 40.36], [-1.37, -7.51, 40.2], [-0.12, -6.22, 39.22], [-3.35, -4.62, 39.06], [-0.81, -4.2, 38.74], [-4.52, -6.94, 38.72], [-1.97, -6.52, 38.4], [-5.21, -4.92, 38.24], [-3.96, -3.62, 37.26], [-0.06, -6.14, 37.1], [-3.85, -5.71, 36.78], [-2.02, -4.34, 36.76], [0.52, -3.92, 36.44], [-1.92, -6.44, 36.28], [-0.67, -5.14, 35.3], [-3.9, -3.54, 35.15], [-0.56, -7.23, 34.83], [-5.06, -5.86, 34.8], [-2.52, -5.44, 34.49], [0.58, -3.84, 34.33], [-3.71, -6.66, 33.35], [-0.61, -5.06, 33.19], [-4.4, -4.64, 32.87], [-1.77, -7.38, 32.85], [0.77, -6.96, 32.53], [-2.46, -5.36, 32.37], [-1.21, -4.06, 31.39], [-3.65, -6.58, 31.23], [-1.11, -6.16, 30.91], [0.72, -4.79, 30.89], [-3.07, -4.36, 30.57], [0.83, -6.88, 30.41], [-4.2, -0.58, 41.18], [-0.3, -3.1, 41.02], [-4.1, -2.68, 40.7], [-2.26, -1.31, 40.68], [-6.06, -0.88, 40.36], [-2.16, -3.4, 40.2], [-0.91, -2.1, 39.22], [-4.14, -0.5, 39.06], [-1.6, -0.08, 38.74], [-5.31, -2.83, 38.72], [-2.77, -2.4, 38.4], [-6.0, -0.8, 38.24], [-3.16, -7.74, 37.26], [-0.85, -2.02, 37.1], [-4.65, -1.6, 36.78], [-2.81, -0.23, 36.76], [1.31, -8.04, 36.44], [-2.71, -2.32, 36.28], [-1.46, -1.03, 35.3], [-3.11, -7.66, 35.15], [-1.36, -3.12, 34.83], [-5.86, -1.75, 34.8], [-3.31, -1.33, 34.49], [1.37, -7.96, 34.33], [-4.5, -2.54, 33.35], [-1.4, -0.95, 33.19], [-5.19, -0.52, 32.87], [-2.57, -3.27, 32.85], [-0.02, -2.84, 32.53], [-3.26, -1.25, 32.37], [-0.42, -8.18, 31.39], [-4.45, -2.47, 31.23], [-1.9, -2.04, 30.91], [-0.07, -0.67, 30.89], [-3.86, -0.25, 30.57], [0.03, -2.77, 30.41]], "relaxed_positions_A": [[-1.58, -4.57, 6.82], [-3.17, -3.66, 8.39], [-1.58, -4.57, 9.95], [-3.17, -3.66, 13.0], [-1.58, -4.57, 14.56], [-3.17, -3.66, 16.12], [-1.58, -4.57, 19.21], [-3.17, -3.66, 20.77], [-1.58, -4.57, 22.33], [-3.13, -3.68, 25.38], [-1.54, -4.57, 26.94], [-3.14, -3.72, 28.53], [-3.17, -1.83, 6.82], [-4.75, -0.92, 8.39], [-3.17, -1.83, 9.95], [-4.75, -0.91, 13.0], [-3.17, -1.83, 14.56], [-4.75, -0.91, 16.12], [-3.17, -1.83, 19.21], [-4.75, -0.91, 20.77], [-3.17, -1.83, 22.33], [-4.69, -0.91, 25.38], [-3.12, -1.85, 26.94], [-4.65, -0.87, 28.54], [-4.75, -4.57, 6.82], [-0.0, -3.66, 8.39], [-4.75, -4.57, 9.95], [0.0, -3.66, 13.0], [-4.75, -4.57, 14.56], [0.0, -3.66, 16.12], [-4.75, -4.57, 19.21], [0.0, -3.66, 20.77], [-4.75, -4.57, 22.33], [0.04, -3.64, 25.37], [-4.73, -4.58, 26.92], [0.04, -3.61, 28.51], [0.0, -1.83, 6.82], [-1.58, -0.92, 8.39], [0.0, -1.83, 9.95], [-1.58, -0.91, 13.0], [0.0, -1.83, 14.56], [-1.58, -0.91, 16.12], [0.0, -1.83, 19.21], [-1.58, -0.91, 20.77], [0.0, -1.83, 22.33], [-1.54, -0.93, 25.37], [0.06, -1.82, 26.93], [-1.54, -0.96, 28.51], [0.0, -7.32, 6.82], [-1.58, -6.4, 8.39], [0.0, -7.31, 9.95], [-1.58, -6.4, 13.0], [0.0, -7.31, 14.56], [-1.58, -6.4, 16.12], [0.0, -7.31, 19.21], [-1.58, -6.4, 20.77], [0.0, -7.31, 22.33], [-1.53, -6.4, 25.38], [0.04, -7.34, 26.94], [-1.52, -6.38, 28.53], [-3.17, -7.32, 6.82], [-4.75, -6.4, 8.39], [-3.17, -7.31, 9.95], [-4.75, -6.4, 13.0], [-3.17, -7.31, 14.56], [-4.75, -6.4, 16.12], [-3.17, -7.31, 19.21], [-4.75, -6.4, 20.77], [-3.17, -7.31, 22.33], [-4.72, -6.41, 25.36], [-3.12, -7.3, 26.93], [-4.71, -6.41, 28.47], [-3.39, -4.62, 41.2], [0.5, -7.14, 41.04], [-3.29, -6.72, 40.72], [-1.45, -5.35, 40.7], [-5.25, -4.92, 40.38], [-1.35, -7.44, 40.22], [-0.1, -6.14, 39.24], [-3.33, -4.54, 39.08], [-0.79, -4.12, 38.76], [-4.5, -6.87, 38.74], [-1.96, -6.44, 38.42], [-5.19, -4.84, 38.26], [-3.94, -3.55, 37.29], [-0.04, -6.06, 37.13], [-3.84, -5.64, 36.81], [-2.0, -4.27, 36.79], [0.54, -3.85, 36.47], [-1.9, -6.36, 36.31], [-0.65, -5.07, 35.33], [-3.84, -3.54, 35.15], [-0.57, -7.19, 34.85], [-5.04, -5.79, 34.85], [-2.54, -5.4, 34.5], [0.6, -3.77, 34.37], [-3.72, -6.65, 33.37], [-0.59, -5.04, 33.21], [-4.41, -4.62, 32.89], [-1.77, -7.34, 32.85], [0.71, -6.89, 32.66], [-2.43, -5.34, 32.31], [-1.23, -4.12, 31.36], [-3.72, -6.61, 31.24], [-1.25, -6.25, 30.75], [0.72, -4.86, 31.0], [-3.16, -4.33, 30.66], [0.67, -6.93, 30.71], [-4.18, -0.51, 41.2], [-0.29, -3.02, 41.04], [-4.08, -2.6, 40.72], [-2.25, -1.23, 40.7], [-6.04, -0.81, 40.38], [-2.14, -3.32, 40.22], [-0.89, -2.03, 39.24], [-4.12, -0.43, 39.08], [-1.58, -0.01, 38.76], [-5.29, -2.75, 38.74], [-2.75, -2.33, 38.42], [-5.98, -0.73, 38.26], [-3.15, -7.66, 37.29], [-0.83, -1.95, 37.13], [-4.63, -1.52, 36.81], [-2.79, -0.15, 36.79], [1.33, -7.96, 36.47], [-2.69, -2.25, 36.31], [-1.44, -0.95, 35.33], [-3.04, -7.66, 35.14], [-1.37, -3.08, 34.85], [-5.85, -1.68, 34.83], [-3.33, -1.28, 34.51], [1.4, -7.9, 34.38], [-4.51, -2.53, 33.37], [-1.39, -0.92, 33.19], [-5.22, -0.51, 32.88], [-2.55, -3.23, 32.87], [-0.1, -2.77, 32.62], [-3.27, -1.24, 32.37], [-0.47, -8.17, 31.38], [-4.52, -2.54, 31.25], [-1.97, -2.05, 30.9], [-0.08, -0.67, 30.89], [-4.0, -0.32, 30.67], [-0.09, -2.97, 30.58]], "largest_force_eV_per_A": 0.06}, "run_times": ["structure search with the learned potential PET-MAD and D3 (144 atoms): 246 s on 16 vCPUs (AMD EPYC).", "r²SCAN+rVV10 potentials and edges of a bulk crystal in our DFT code (6 atoms): 7 s on 16 vCPUs (AMD EPYC).", "HSE06 band edges of a bulk crystal in our DFT code (6 atoms): 10 s on 16 vCPUs (AMD EPYC).", "r²SCAN+rVV10 relaxation of a slab in our DFT code, 4 runs (72 to 144 atoms): 41 to 3,797 s each on 16 vCPUs (AMD EPYC, Intel Xeon).", "r²SCAN+rVV10 single point of a slab in our DFT code (144 atoms): 1,081 s on 60 vCPUs (AMD EPYC).", "r²SCAN+rVV10 single point of a slab in our DFT code, 2 runs (72 atoms): 28 to 175 s each on 16 vCPUs (AMD EPYC)."]}